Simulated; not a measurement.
{"formula": "Ba2Ag5BiS6", "space_group": "C2/m", "property": "infrared spectrum", "method": {"name": "r²SCAN, from the harmonic vibrations at Γ and the Born charges", "program": "dft", "known_error": "In our tests of r²SCAN on 200 measured infrared and Raman lines of 41 crystals, half of the frequencies were within 1.6% and nine in ten within 7%, soft ones worst, but no intensity was compared with a measurement."}, "notes": ["By symmetry, the optical modes are 12Ag + 6Bg, seen in Raman spectra alone; and 7Au + 14Bu, seen in infrared spectra alone.", "Only a few kinds of bond are examined in naming a mode's motion, so it may also stretch others.", "The lines are at their harmonic, transverse frequencies, and a negative one is imaginary. Stability away from Γ wasn't calculated. Intensities are areas, averaged over directions and for a mole of the formula as it's written. A relative one has the largest as 100, and is null where symmetry forbids the line. Brackets give the direction of the field that is absorbed. Only the main shares of the kinetic energy are given.", "The values leave out spin–orbit coupling.", "The remaining notes are on the crystal's structure and ground state.", "r²SCAN puts Cu's and Ag's filled d levels too high, so such a compound's gap is typically 0.6 to 1.1 eV too narrow, and can close.", "With spin–orbit coupling a gap in r²SCAN is usually too narrow, so it needn't be nearer the real one than the gap without."], "caution": "Some of these results are doubtful; see the notes after them.", "structure": {"cell": {"a": 13.857, "b": 4.235, "c": 11.358, "beta": 95.27}, "sites": [["Ag", "2a", 0, 0, 0], ["Ag", "4i", 0.018, 0, 0.2483], ["Ag", "4i", 0.3549, 0, 0.0381], ["Ba", "4i", 0.2535, 0, 0.7053], ["Bi", "2d", 0, 0.5, 0.5], ["S", "4i", 0.1305, 0, 0.4508], ["S", "4i", 0.1597, 0, 0.1002], ["S", "4i", 0.4131, 0, 0.2628]], "relaxed_in": "r²SCAN", "starting_structure": "a guess, made by putting other elements into another crystal's structure, and relaxing or resizing it with learned potentials"}, "values": {"infrared_active_lines": 21, "strongest_line_cm-1": null, "as_calculated_for_the_unstable_structure": {"strongest_line_cm-1": 145, "its_intensity_km_per_mol": 1409, "total_intensity_km_per_mol": 5340, "highest_polar_longitudinal_frequency_cm-1": 330, "lines": [{"frequency_cm-1": -24, "symmetry": "Au (∥ b)", "relative_intensity": 41, "raman_active": false, "kinetic_energy": "Bi 71%, S 17%"}, {"frequency_cm-1": 30, "symmetry": "Bu (⊥ b)", "relative_intensity": 2, "raman_active": false, "kinetic_energy": "Ag 71%"}, {"frequency_cm-1": 31, "symmetry": "Au (∥ b)", "relative_intensity": 4, "raman_active": false, "kinetic_energy": "Ag 84%"}, {"frequency_cm-1": 34, "symmetry": "Bg", "relative_intensity": null, "raman_active": true, "kinetic_energy": "Ag 66%, Ba 21%"}, {"frequency_cm-1": 46, "symmetry": "Ag", "relative_intensity": null, "raman_active": true, "kinetic_energy": "Ag 74%, Ba 20%"}, {"frequency_cm-1": 53, "symmetry": "Bg", "relative_intensity": null, "raman_active": true, "kinetic_energy": "Ag 90%"}, {"frequency_cm-1": 56, "symmetry": "Ag", "relative_intensity": null, "raman_active": true, "kinetic_energy": "Ag 75%, Ba 21%"}, {"frequency_cm-1": 58, "symmetry": "Bu (⊥ b)", "relative_intensity": 2, "raman_active": false, "kinetic_energy": "Ag 61%, Bi 32%"}, {"frequency_cm-1": 60, "symmetry": "Au (∥ b)", "relative_intensity": 5, "raman_active": false, "kinetic_energy": "Ag 55%, S 21%"}, {"frequency_cm-1": 60, "symmetry": "Bu (⊥ b)", "relative_intensity": 4, "raman_active": false, "kinetic_energy": "Ag 61%, Ba 25%"}, {"frequency_cm-1": 71, "symmetry": "Ag", "relative_intensity": null, "raman_active": true, "kinetic_energy": "Ag 89%"}, {"frequency_cm-1": 77, "symmetry": "Bg", "relative_intensity": null, "raman_active": true, "kinetic_energy": "Ba 74%, Ag 25%"}, {"frequency_cm-1": 78, "symmetry": "Bu (⊥ b)", "relative_intensity": 2, "raman_active": false, "kinetic_energy": "Ag 46%, Bi 32%, Ba 15%"}, {"frequency_cm-1": 79, "symmetry": "Au (∥ b)", "relative_intensity": 3, "raman_active": false, "kinetic_energy": "Ag 90%"}, {"frequency_cm-1": 81, "symmetry": "Ag", "relative_intensity": null, "raman_active": true, "kinetic_energy": "Ag 59%, Ba 38%"}, {"frequency_cm-1": 86, "symmetry": "Bu (⊥ b)", "relative_intensity": 0, "raman_active": false, "kinetic_energy": "Ag 52%, Bi 34%"}, {"frequency_cm-1": 91, "symmetry": "Ag", "relative_intensity": null, "raman_active": true, "kinetic_energy": "Ba 63%, Ag 35%"}, {"frequency_cm-1": 96, "symmetry": "Bu (⊥ b)", "relative_intensity": 11, "raman_active": false, "kinetic_energy": "Ag 56%, Ba 24%"}, {"frequency_cm-1": 97, "symmetry": "Au (∥ b)", "relative_intensity": 46, "raman_active": false, "kinetic_energy": "S 48%, Ba 44%"}, {"frequency_cm-1": 99, "symmetry": "Ag", "relative_intensity": null, "raman_active": true, "kinetic_energy": "Ag 52%, Ba 45%"}, {"frequency_cm-1": 104, "symmetry": "Bu (⊥ b)", "relative_intensity": 17, "raman_active": false, "kinetic_energy": "Ba 58%, Bi 18%"}, {"frequency_cm-1": 121, "symmetry": "Bu (⊥ b)", "relative_intensity": 2, "raman_active": false, "kinetic_energy": "Ag 84%, S 16%"}, {"frequency_cm-1": 145, "symmetry": "Bu (⊥ b)", "relative_intensity": 100, "raman_active": false, "kinetic_energy": "S 76%", "motion": "stretches Ag–S"}, {"frequency_cm-1": 165, "symmetry": "Bu (⊥ b)", "relative_intensity": 53, "raman_active": false, "kinetic_energy": "S 78%"}, {"frequency_cm-1": 168, "symmetry": "Au (∥ b)", "relative_intensity": 34, "raman_active": false, "kinetic_energy": "S 87%", "motion": "stretches Ag–S"}, {"frequency_cm-1": 171, "symmetry": "Ag", "relative_intensity": null, "raman_active": true, "kinetic_energy": "S 92%", "motion": "stretches Ag–S"}, {"frequency_cm-1": 175, "symmetry": "Bg", "relative_intensity": null, "raman_active": true, "kinetic_energy": "S 87%", "motion": "stretches Ag–S"}, {"frequency_cm-1": 187, "symmetry": "Bu (⊥ b)", "relative_intensity": 7, "raman_active": false, "kinetic_energy": "S 91%", "motion": "stretches Ag–S"}, {"frequency_cm-1": 196, "symmetry": "Ag", "relative_intensity": null, "raman_active": true, "kinetic_energy": "S 92%", "motion": "stretches Ag–S"}, {"frequency_cm-1": 198, "symmetry": "Bg", "relative_intensity": null, "raman_active": true, "kinetic_energy": "S 98%"}, {"frequency_cm-1": 201, "symmetry": "Bu (⊥ b)", "relative_intensity": 16, "raman_active": false, "kinetic_energy": "S 84%", "motion": "stretches Ag–S"}, {"frequency_cm-1": 215, "symmetry": "Bg", "relative_intensity": null, "raman_active": true, "kinetic_energy": "S 91%", "motion": "stretches Ag–S"}, {"frequency_cm-1": 215, "symmetry": "Au (∥ b)", "relative_intensity": 9, "raman_active": false, "kinetic_energy": "S 91%", "motion": "stretches Ag–S"}, {"frequency_cm-1": 224, "symmetry": "Ag", "relative_intensity": null, "raman_active": true, "kinetic_energy": "S 97%", "motion": "stretches Ag–S"}, {"frequency_cm-1": 227, "symmetry": "Bu (⊥ b)", "relative_intensity": 7, "raman_active": false, "kinetic_energy": "S 95%", "motion": "stretches Ag–S"}, {"frequency_cm-1": 229, "symmetry": "Ag", "relative_intensity": null, "raman_active": true, "kinetic_energy": "S 99%", "motion": "stretches Ag–S"}, {"frequency_cm-1": 254, "symmetry": "Ag", "relative_intensity": null, "raman_active": true, "kinetic_energy": "S 98%", "motion": "stretches Ag–S"}, {"frequency_cm-1": 284, "symmetry": "Ag", "relative_intensity": null, "raman_active": true, "kinetic_energy": "S 100%", "motion": "stretches Ag–S"}, {"frequency_cm-1": 321, "symmetry": "Bu (⊥ b)", "relative_intensity": 14, "raman_active": false, "kinetic_energy": "S 75%, Ag 25%", "motion": "stretches Ag–S"}]}}, "ground_state": {"method": "r²SCAN", "program": "dft", "energy_above_hull_meV_per_atom": 0, "magnetic_order": "none"}, "notes_on_the_results": {"notes": ["No line or strength counts as a value, since the structure is unstable.", "The Born charges, as means over directions and each element's atoms, are 1.07 for Ag, 2.94 for Ba, 5.14 for Bi and −2.73 for S. A line's dipole needn't follow from the mean Born charges, since their principal values run from 0.35 to 1.60 for Ag, from 3.09 to 6.61 for Bi and from −4.06 to −2.10 for S.", "An imaginary frequency means that in r²SCAN the crystal would distort along that vibration. Moving the atoms along the vibration at 24i cm⁻¹ would lower the space group to C2."]}, "run_times": {"this_property": ["r²SCAN DFPT Γ-point phonons, permittivity and Born charges with their ground state (14 atoms, 60 k-points, further k-points of its own for the field's response): 1.8 min on 16 vCPUs (AMD EPYC).", "r²SCAN DFPT Γ-point phonons with their ground state (14 atoms, 200 k-points): 1.7 min on 16 vCPUs (AMD EPYC).", "Together these used 56 vCPU-minutes."]}}